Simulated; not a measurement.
{"formula": "BaCmF5", "space_group": "C2/c", "property": "altermagnetism and spin splitting", "method": {"name": "r²SCAN", "program": "dft", "known_error": "Its classing of a given order agreed with a second analysis for all 137 antiferromagnets in our tests, so it is as sure as the calculated order and structure."}, "notes": ["The values leave out spin–orbit coupling.", "The remaining notes are on the crystal's structure and ground state.", "Nearly all the compounds of Cm from which the hull is built are copies of like elements' compounds, so a missing competing phase is likelier than usual.", "The gap of a halide in r²SCAN is typically 25 to 35% too narrow, by our tests.", "With spin–orbit coupling a gap in r²SCAN is usually too narrow, so it needn't be nearer the real one than the gap without.", "r²SCAN can choose the wrong magnetic order, or give one to a crystal that really has none."], "structure": {"cell": {"a": 4.49, "b": 16.518, "c": 6.007, "beta": 92.72}, "sites": [["Ba", "4e", 0, 0.1753, 0.25], ["Cm", "4e", 0, 0.4245, 0.25], ["F", "4e", 0, 0.8766, 0.25], ["F", "8f", 0.0097, 0.3125, 0.0039], ["F", "8f", 0.2325, 0.4627, 0.5982]], "relaxed_in": "r²SCAN", "starting_structure": "a guess, made by putting other elements into another crystal's structure, with its cell estimated from like compounds, by learned potentials and a fit to DFT's volumes"}, "values": {"is_altermagnet": false, "largest_spin_moment_within_a_sphere_μB": 6.45}, "ground_state": {"method": "r²SCAN", "program": "dft", "energy_above_hull_meV_per_atom": 20, "magnetic_order": "antiferromagnetic"}, "notes_on_the_results": {"notes": ["In the calculated order, spins are opposed in all of the Cm–Cm pairs at 3.90 Å and in all at 4.49 Å. The real crystal's pattern can be another.", "It isn't an altermagnet, since a translation takes one spin's atoms to the other's, which makes the two spins' bands the same at every k-point. None of the orders that were searched is one."]}}